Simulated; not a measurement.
{"formula": "InAsO4", "space_group": "Pnma", "property": "orbital make-up of the electronic states", "method": {"name": "r²SCAN, with Löwdin's projections of the states", "program": "our DFT code", "known_error": "In our tests on 61 crystals, our DFT code and VASP agreed within 0.05 eV on a centre and 1 point on a share nine times in ten, but another choice of orbitals often changes a share by 10 to 60% of itself, and typically moves a centre by 0.1 eV, or by 0.3 for an early metal's d and 0.7 for a metal's p."}, "notes": ["Our DFT code projects the states on free atoms' orbitals, made orthogonal by Löwdin's method, and our own script averages over energy, so counts and shares are approximate.", "A shell's centre is the mean energy of the middle 80% of its filled states, over all its element's atoms, and its marks are the means around their 10% and 90% points. Its count includes its share of the bonds, so a formally empty shell has one too.", "What a shell has below the lowest energy that is counted, as in the 2s bands of N, O and F, is left out, so its count can be short.", "Energies are from the valence-band top, and states are counted down to −12 eV, or −17 for In 5s and As 4s. A shell may have gaps between its marks, so its centre is a mean and needn't be a level. Weight in a distant band can pull a mark far out, and the centre too.", "The shares of the highest filled and the lowest empty state are means over any states that are degenerate with them. Those within 0.3 eV can differ, since a flatter band nearby can outweigh that state.", "The rest of the states lies in shells that aren't named, such as most elements' outer s, or in no orbital, as between the atoms.", "These states are calculated without spin–orbit coupling, which would split In 5p.", "The remaining notes are on the crystal's structure and ground state.", "The gap in r²SCAN is typically 20 to 30% too narrow, by our tests."], "structure": {"cell": {"a": 9.323, "b": 6.962, "c": 4.95}, "sites": [["In", "4a", 0, 0, 0], ["As", "4c", 0.1797, 0.25, 0.4796], ["O", "4c", 0.1193, 0.25, 0.8051], ["O", "4c", 0.3628, 0.25, 0.44], ["O", "8d", 0.1269, 0.0441, 0.3382]], "relaxed_in": "r²SCAN", "starting_structure": "a guess, made by putting other elements into another crystal's structure, and relaxing or resizing it with learned potentials"}, "values": {"filled_shells": {"In 5s": {"electrons_per_atom": 0.5, "centre_eV": -5.18, "lower_mark_eV": -7.8, "upper_mark_eV": -2.5}, "In 5p": {"electrons_per_atom": 0.7, "centre_eV": -3.48, "lower_mark_eV": -6.7, "upper_mark_eV": -1.6}, "As 4s": {"electrons_per_atom": 0.6, "centre_eV": -8.16, "lower_mark_eV": -10.0, "upper_mark_eV": -6.7}, "As 4p": {"electrons_per_atom": 1.2, "centre_eV": -4.34, "lower_mark_eV": -5.7, "upper_mark_eV": -2.4}, "O 2p": {"electrons_per_atom": 4.9, "centre_eV": -2.12, "lower_mark_eV": -5.6, "upper_mark_eV": -0.3}}, "shares_within_0.3_eV_of_the_valence_band_top_percent": {"O 2p": 97, "the rest": 2}, "shares_within_0.3_eV_of_the_conduction_band_bottom_percent": {"In 5s": 44, "As 4s": 15, "O 2p": 14, "In 5p": 2, "As 4p": 2, "the rest": 22}, "shares_of_the_highest_filled_state_percent": {"O 2p": 98, "the rest": 1}, "shares_of_the_lowest_empty_state_percent": {"In 5s": 48, "As 4s": 16, "O 2p": 12, "As 4p": 2, "the rest": 23}}, "ground_state": {"method": "r²SCAN", "program": "our DFT code", "energy_above_hull_meV_per_atom": 7, "magnetic_order": "none"}, "notes_on_the_results": {"notes": ["The remaining notes are on the crystal's structure and ground state.", "The crystal lies 7 meV per atom above another structure of this formula, one from our own calculations in space group Pbcn."]}, "run_times": {"this_property": ["Our DFT code, r²SCAN single point with density of states (24 atoms, 60 k-points, 528-point k-mesh for the density of states): 31 s on 16 vCPUs (AMD EPYC)."]}}